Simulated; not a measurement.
{"material": "amorphous Si₇₅Al₁₆La₉ oxide", "family": "silicate, aluminate and oxynitride glasses", "design": {"Al": 16, "Mg": 0, "Sr": 0, "La": 9, "Y": 0, "Sc": 0, "Ta": 0, "Ti": 0, "nitrogen": 0}, "nominal_atomic_percent": {"Si": 26.09, "Al": 5.57, "La": 3.13, "O": 65.22}, "method": "One small cell of this glass, which a learned potential quenched from the melt. r²SCAN in the DFT code relaxed the atoms without spin, in a cell whose volume the potential had set, and HSE06 was run on the result. A gap lies between a cell's highest filled and lowest empty levels at Γ, so tail and defect states count. The formation energy is from the elements' crystals and O₂ and N₂ molecules, with no correction. The quench is many orders of magnitude faster than any real melt's, and the glass has no hydrogen or pores, so a deposited film may be denser or lighter. This composition may crystallise or unmix when it is really melted.", "check_against_measurements": "None of these values has been checked against measurements.", "atoms_in_the_cell": {"Al": 5, "La": 3, "O": 54, "Si": 21}, "shows_crystalline_order": false, "formation_energy_ev_per_atom": -3.04, "r2scan_gap_ev": 4.963, "hse06_gap_ev": 6.361, "relaxation": {"converged": true, "steps": 8, "energy_change_ev": -0.098, "largest_force_left_ev_per_angstrom": 0.016}, "structure_from_the_learned_potential": {"cubic_cell_side_angstrom": 10.713, "positions_angstrom": {"Al": [[0.731, 9.481, 8.778], [6.22, 10.272, 2.076], [4.143, 8.196, 3.664], [7.791, 2.345, 5.927], [0.911, 3.729, 2.048]], "La": [[0.546, 1.573, 6.698], [6.757, 5.032, 3.836], [4.115, 4.131, 0.958]], "O": [[7.408, 9.636, 3.146], [1.876, 5.229, 1.744], [4.059, 4.323, 5.427], [9.666, 8.913, 1.979], [2.648, 7.484, 3.164], [4.493, 3.141, 9.76], [2.424, 2.787, 6.872], [2.073, 2.447, 1.659], [0.926, 10.554, 1.361], [8.597, 8.811, 6.815], [6.259, 5.304, 1.461], [1.997, 0.197, 5.715], [7.365, 3.993, 6.528], [5.343, 0.792, 2.852], [7.666, 7.168, 2.441], [2.62, 0.41, 3.171], [9.632, 5.631, 8.5], [10.674, 7.049, 6.226], [7.935, 6.465, 6.112], [9.077, 1.452, 10.255], [1.99, 10.626, 9.138], [7.077, 5.714, 8.611], [10.643, 3.234, 8.811], [9.392, 2.415, 5.148], [1.14, 7.8, 1.113], [2.783, 6.647, 6.143], [7.899, 10.185, 8.963], [10.298, 10.427, 7.788], [6.096, 7.611, 0.193], [6.897, 0.109, 0.582], [8.938, 4.82, 4.115], [6.642, 2.379, 4.619], [4.11, 9.597, 4.675], [3.38, 0.532, 0.613], [10.481, 9.133, 10.156], [1.518, 8.198, 7.947], [1.376, 5.519, 7.938], [6.722, 1.81, 9.208], [9.163, 8.029, 4.383], [4.48, 0.589, 8.904], [5.007, 3.411, 2.974], [5.073, 2.528, 7.223], [4.839, 6.709, 4.402], [3.631, 6.821, 0.844], [3.986, 9.047, 10.172], [8.392, 3.898, 9.994], [0.565, 3.674, 3.753], [5.429, 5.952, 6.754], [4.075, 1.713, 4.931], [10.569, 4.192, 6.328], [8.378, 6.388, 0.057], [10.452, 3.433, 0.806], [8.153, 0.836, 6.747], [4.896, 8.854, 2.065]], "Si": [[8.378, 5.416, 9.497], [4.623, 8.118, 0.589], [6.97, 5.484, 7.025], [7.091, 6.607, 1.009], [0.187, 9.128, 0.972], [1.415, 6.911, 7.035], [3.851, 2.893, 6.224], [3.418, 10.558, 9.842], [5.175, 2.057, 8.805], [8.504, 8.499, 2.995], [3.163, 0.168, 4.653], [2.192, 0.821, 1.687], [9.146, 7.576, 5.926], [0.044, 4.632, 7.894], [2.218, 6.834, 1.78], [10.045, 3.871, 4.751], [7.617, 0.7, 9.998], [5.334, 2.062, 3.765], [9.689, 2.953, 10.214], [8.675, 10.249, 7.553], [4.177, 5.946, 5.716]]}}, "structure_relaxed_by_dft": {"cubic_cell_side_angstrom": 10.713, "positions_angstrom": {"Al": [[0.726, 9.468, 8.798], [6.236, 10.274, 2.087], [4.108, 8.204, 3.676], [7.806, 2.324, 5.922], [0.913, 3.738, 2.04]], "La": [[0.517, 1.545, 6.64], [6.757, 5.021, 3.803], [4.12, 4.152, 0.943]], "O": [[7.43, 9.644, 3.155], [1.862, 5.25, 1.734], [4.018, 4.318, 5.445], [9.694, 8.923, 2.006], [2.604, 7.509, 3.177], [4.52, 3.157, 9.775], [2.404, 2.749, 6.864], [2.095, 2.474, 1.664], [0.942, 10.577, 1.35], [8.621, 8.801, 6.813], [6.281, 5.306, 1.447], [1.971, 0.193, 5.672], [7.423, 3.954, 6.587], [5.383, 0.82, 2.852], [7.666, 7.181, 2.422], [2.65, 0.416, 3.15], [9.599, 5.631, 8.485], [10.701, 7.053, 6.233], [7.993, 6.42, 6.164], [9.069, 1.448, 10.256], [1.988, 10.598, 9.16], [7.037, 5.686, 8.634], [10.583, 3.23, 8.776], [9.389, 2.406, 5.106], [1.165, 7.828, 1.077], [2.813, 6.662, 6.188], [7.908, 10.168, 8.96], [10.318, 10.415, 7.784], [6.092, 7.618, 0.194], [6.885, 0.1, 0.574], [8.921, 4.814, 4.062], [6.638, 2.442, 4.62], [4.109, 9.6, 4.693], [3.389, 0.57, 0.599], [10.454, 9.159, 10.174], [1.52, 8.152, 8.013], [1.352, 5.484, 7.929], [6.726, 1.801, 9.198], [9.14, 7.984, 4.389], [4.471, 0.603, 8.901], [4.994, 3.432, 2.968], [5.055, 2.555, 7.243], [4.804, 6.698, 4.39], [3.643, 6.829, 0.882], [3.983, 9.059, 10.199], [8.377, 3.912, 10.032], [0.554, 3.671, 3.743], [5.479, 5.905, 6.696], [4.084, 1.713, 4.938], [10.519, 4.219, 6.3], [8.382, 6.416, 0.046], [10.469, 3.421, 0.784], [8.196, 0.829, 6.749], [4.9, 8.867, 2.082]], "Si": [[8.363, 5.42, 9.5], [4.622, 8.126, 0.609], [7.001, 5.444, 7.041], [7.096, 6.623, 0.995], [0.202, 9.152, 0.974], [1.422, 6.894, 7.072], [3.827, 2.891, 6.237], [3.418, 10.564, 9.85], [5.177, 2.059, 8.813], [8.515, 8.496, 3.002], [3.157, 0.171, 4.644], [2.204, 0.845, 1.674], [9.165, 7.552, 5.94], [10.707, 4.624, 7.863], [2.206, 6.848, 1.785], [10.014, 3.867, 4.725], [7.619, 0.683, 9.987], [5.33, 2.08, 3.77], [9.67, 2.952, 10.209], [8.699, 10.236, 7.558], [4.181, 5.937, 5.718]]}}, "run_times": ["a learned potential's quench at 7 K/ps in LAMMPS, 4 melts to a run, 4 runs (400 to 402 atoms): 3,915 to 5,135 s each on 4 vCPUs (AMD EPYC).", "a learned potential's quench of 6 small cells in LAMMPS (78 atoms): 195 s on 4 vCPUs (AMD EPYC).", "r²SCAN relaxation, 6 runs (78 to 83 atoms): 27 to 88 s each on 16 vCPUs (AMD EPYC, Intel Xeon).", "r²SCAN single point, 6 runs (78 to 83 atoms): 6 to 21 s each on 16 vCPUs (AMD EPYC, Intel Xeon).", "HSE06 single point, 6 runs (78 to 83 atoms): 17 to 38 s each on 16 vCPUs (AMD EPYC, Intel Xeon)."]}